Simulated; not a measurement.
{"material": "Pnnm PtO₂(010) on Fm-3m CaF₂(110)", "family": "junctions of semiconductors and insulators", "design": {"substrate": "CaF2", "film": "PtO2", "fit": 1}, "method": "One abrupt interface between two stoichiometric slabs in vacuum, at 0 K, with the film strained to the substrate. Indices are on the axes of each space group's standard setting. Each crystal was relaxed beforehand in r²SCAN+rVV10 in VASP. The learned potential PET-MAD ranked its faces and endings, and with D3 chose the arrangement, and but for magnetic metals and some other magnets set the film's thinning and inner displacements and each slab's far face, which DFT holds as they are. r²SCAN+rVV10 in our DFT code (PAW, 480 eV, dipole correction) relaxed up to 6 Å on each side of the interface, and the same atoms of each slab alone, for up to three pairs of endings. The values are those of the pair with the highest work of separation less the cost of its two cuts, which is the potential's less what the bare slabs gain in DFT. Band edges are those of the unstrained bulk crystals in HSE06, plus any spin–orbit shift from r²SCAN in VASP, lined up by the atoms' potentials in each slab's middle, and followed to the interface along any field there.", "check_against_measurements": {"summary": "The valence offsets were compared with published measurements on 103 pairs, whatever face was measured, and the conduction offsets on 40, many of them derived from measured gaps. They were 0.91 and 0.93 eV off (root mean square). Half of the valence offsets were within 0.38 eV, but 19 missed by over 1 eV, and the worst by 3.9 eV. Sorted afterwards, those with a face that is said to be made neutral by a partly filled plane, or with a warning of a field, did no better than predicting no change, and those with a gap of over 6 eV were about 1.2 eV off. The work and the dipole are unchecked. About a fifth of the library was added after this comparison: most of its magnets, ordered alloys and semimetals, every crystal of over 24 atoms, and those with Pr, Nd or a noble gas.", "properties": {"valence offset": {"bar": "missed, with a mean error in a change of 0.92 eV, against a bar of 0.35 and 1.76 for predicting no change", "least_change_taken_as_resolved": "0.95 eV"}, "conduction offset": {"bar": "missed, with a mean error in a change of 0.70 eV, against a bar of 0.35 and 1.42 for predicting no change", "least_change_taken_as_resolved": "0.95 eV"}}}, "known_limit": "Our DFT code often warns that a k-mesh, which is shifted off Γ, lacks the crystal's symmetry. For 107 bulk crystals with that warning, the HSE06 gaps were within 0.1 eV of VASP's. Its effect on the slabs is untested.", "warnings": ["Nothing tests how far the two crystals would react in time, or whether this interface could be grown. Other faces, endings or oxygen contents can give very different values."], "caution": "Some of these results are doubtful; see the notes after them.", "substrate": {"formula": "CaF2", "space_group": "Fm-3m", "lattice_lengths_A": [5.427, 5.427, 5.427], "face": "(110)", "cells_in_the_ending": 1, "outer_planes_before_relaxing": "CaF₂, CaF₂ at 1.9 Å", "on_the_relaxed_bare_face": "each element's outermost atom lies at a depth of 0.0 Å for F and 0.2 Å for Ca", "hse06_gap_eV": 9.49, "r2scan_rvv10_gap_without_spin_orbit_coupling_eV": 7.94, "spin_orbit_coupling_included": false, "bare_ionisation_energy_eV": 8.78, "bare_electron_affinity_eV": -0.71}, "film": {"formula": "PtO2", "space_group": "Pnnm", "lattice_lengths_A": [4.501, 4.525, 3.154], "face": "(010)", "cells_in_the_ending": 1, "outer_planes_before_relaxing": "O, Pt at 1.1 Å, O₂ at 2.2 Å (the cut goes through a plane of O₂, and leaves it partly filled, with O)", "on_the_relaxed_bare_face": "each element's outermost atom lies at a depth of 0.0 Å for O and 1.1 Å for Pt", "note": "The lattice lengths are the unstrained crystal's, and the bare levels the strained film's.", "hse06_gap_eV": 2.11, "r2scan_rvv10_gap_without_spin_orbit_coupling_eV": 0.87, "spin_orbit_coupling_included": true, "bare_ionisation_energy_eV": 8.51, "bare_electron_affinity_eV": 6.4}, "fit": "3 cells of PtO₂(010) on 2 of CaF₂(110), with [101] along [001], in 41.6 Å² and 150 atoms; the film is strained by −0.7% and −1.6% in the plane and +1.5% along its normal", "values": {"valence_offset_eV": 0.43, "conduction_offset_eV": -6.95, "work_of_separation_J_per_m2": 0.35, "shortest_distance_across_A": 2.51, "interface_dipole_eV": 0.16, "alignment": "straddling (type I), with the lower conduction edge in PtO₂ and the higher valence edge in PtO₂"}, "standard_errors": {}, "definitions": {"valence_offset_eV": "The film's valence edge less the substrate's.", "conduction_offset_eV": "The film's conduction edge less the substrate's.", "work_of_separation_J_per_m2": "The energy to part the interface into two relaxed slabs, with the film still strained.", "shortest_distance_across_A": "The shortest distance between an atom of the substrate and one of the film.", "interface_dipole_eV": "How far joining raises the film's levels against the substrate's, from where a common vacuum level puts them."}, "search": ["the learned potential PET-MAD, with D3's dispersion, relaxed 32 placings, and has a work of separation of 0.44 J/m² for this one", "CaF₂ ends, before relaxing and in one cell of its face, in CaF₂, CaF₂ at 1.9 Å", "PtO₂ ends, before relaxing and in one cell of its face, in O, Pt at 1.1 Å, O₂ at 2.2 Å (the cut goes through a plane of O₂, and leaves it partly filled, with O)"], "other_endings": [], "bonding": "shortest distance across 2.51 Å (O–Ca, the film's atom first); contacts within 1.17 times their covalent radii and 0.7 Å of both atoms' shortest: O–Ca 4.8 per nm² at 2.51–2.59 Å", "structure": {"cell_A": [[0.0, 5.427, 0.0], [-7.675, 0.0, 0.0], [0.0, 0.0, 56.0]], "symbols": "Ca F F Ca F F Ca F F Ca F F Ca F F Ca F F Ca F F Ca F F Ca F F Ca F F Ca F F Ca F F Ca F F Ca F F Ca F F Ca F F Ca F F Ca F F Ca F F Ca F F O Pt O O Pt O O Pt O O Pt O O Pt O O Pt O O Pt O O Pt O O Pt O O Pt O O Pt O O Pt O O Pt O O Pt O O Pt O O Pt O O Pt O O Pt O O Pt O O Pt O O Pt O O Pt O O Pt O O Pt O O Pt O O Pt O O Pt O O Pt O O Pt O O Pt O", "substrate_atoms": 60, "positions_from_the_learned_potential_A": [[-1.92, 2.71, 7.06], [-3.83, 4.0, 6.88], [-3.83, 1.43, 6.87], [-3.84, 5.43, 8.73], [-1.92, 1.35, 8.83], [-1.92, 4.08, 8.84], [-1.92, 2.71, 10.75], [-3.84, 4.07, 10.72], [-3.84, 1.35, 10.72], [-3.84, 0.0, 12.65], [-1.92, 1.36, 12.65], [-1.92, 4.07, 12.65], [-1.92, 2.71, 14.57], [-3.84, 4.07, 14.57], [-3.84, 1.36, 14.57], [-3.84, 0.0, 16.48], [-1.92, 1.36, 16.48], [-1.92, 4.07, 16.48], [-1.92, 2.71, 18.4], [-3.84, 4.07, 18.4], [-3.84, 1.36, 18.4], [-3.84, 0.0, 20.33], [-1.91, 1.36, 20.3], [-1.93, 4.07, 20.33], [-1.93, 2.72, 22.32], [-3.88, 4.05, 22.22], [-3.79, 1.34, 22.21], [-3.86, 5.39, 24.06], [-1.93, 1.31, 24.22], [-1.91, 4.18, 24.06], [-5.75, 2.71, 7.06], [-7.67, 4.0, 6.88], [-7.67, 1.43, 6.87], [-7.67, 5.43, 8.73], [-5.75, 1.35, 8.83], [-5.75, 4.08, 8.84], [-5.76, 2.71, 10.75], [-7.67, 4.07, 10.72], [-7.67, 1.35, 10.72], [0.0, 0.0, 12.65], [-5.76, 1.36, 12.65], [-5.76, 4.07, 12.65], [-5.76, 2.71, 14.57], [0.0, 4.07, 14.57], [-7.67, 1.36, 14.57], [-7.67, 0.0, 16.48], [-5.76, 1.36, 16.48], [-5.76, 4.07, 16.48], [-5.76, 2.71, 18.4], [-7.67, 4.07, 18.4], [0.0, 1.36, 18.4], [-0.0, 0.0, 20.33], [-5.76, 1.36, 20.33], [-5.76, 4.08, 20.3], [-5.76, 2.71, 22.31], [-7.66, 4.08, 22.2], [-0.03, 1.38, 22.22], [-7.67, 0.04, 24.04], [-5.7, 1.26, 24.03], [-5.83, 4.09, 24.2], [-6.93, 3.81, 49.13], [-0.77, 4.38, 48.02], [-7.49, 3.03, 46.9], [-7.46, 0.34, 46.97], [-0.74, 1.71, 45.78], [-1.67, 3.1, 44.67], [-6.78, 4.02, 44.59], [-0.74, 4.42, 43.49], [-7.49, 3.02, 42.39], [-7.49, 0.3, 42.31], [-0.74, 1.7, 41.2], [-1.67, 3.1, 40.09], [-6.78, 4.01, 40.01], [-0.74, 4.42, 38.9], [-7.49, 3.02, 37.79], [-7.49, 0.3, 37.71], [-0.74, 1.7, 36.61], [-1.67, 3.1, 35.5], [-6.78, 4.01, 35.41], [-0.74, 4.42, 34.31], [-7.49, 3.02, 33.2], [-7.49, 0.3, 33.12], [-0.74, 1.71, 32.02], [-1.66, 3.12, 30.94], [-6.78, 4.01, 30.85], [-0.73, 4.42, 29.74], [-7.46, 3.05, 28.56], [-7.48, 0.29, 28.6], [-0.79, 1.66, 27.5], [-1.74, 3.0, 26.47], [-1.82, 0.19, 49.13], [-3.33, 0.77, 48.02], [-2.37, 4.84, 46.9], [-2.35, 2.15, 46.97], [-3.3, 3.52, 45.78], [-4.23, 4.91, 44.67], [-1.66, 0.4, 44.59], [-3.3, 0.8, 43.49], [-2.37, 4.83, 42.39], [-2.37, 2.11, 42.31], [-3.3, 3.51, 41.2], [-4.22, 4.91, 40.09], [-1.67, 0.39, 40.01], [-3.3, 0.8, 38.9], [-2.37, 4.83, 37.79], [-2.37, 2.11, 37.71], [-3.3, 3.51, 36.61], [-4.22, 4.91, 35.5], [-1.67, 0.39, 35.41], [-3.3, 0.8, 34.31], [-2.37, 4.83, 33.2], [-2.37, 2.11, 33.12], [-3.3, 3.52, 32.02], [-4.22, 4.93, 30.92], [-1.66, 0.4, 30.84], [-3.3, 0.82, 29.74], [-2.33, 4.89, 28.57], [-2.36, 2.15, 28.64], [-3.29, 3.51, 27.51], [-4.25, 4.85, 26.43], [-4.37, 2.0, 49.13], [-5.89, 2.58, 48.02], [-4.93, 1.22, 46.9], [-4.9, 3.96, 46.97], [-5.86, 5.32, 45.78], [-6.79, 1.29, 44.67], [-4.22, 2.21, 44.59], [-5.86, 2.61, 43.49], [-4.93, 1.21, 42.39], [-4.93, 3.92, 42.31], [-5.86, 5.32, 41.2], [-6.78, 1.29, 40.09], [-4.22, 2.2, 40.01], [-5.86, 2.61, 38.9], [-4.93, 1.21, 37.79], [-4.93, 3.92, 37.71], [-5.86, 5.32, 36.61], [-6.78, 1.29, 35.5], [-4.22, 2.2, 35.41], [-5.86, 2.61, 34.31], [-4.93, 1.21, 33.2], [-4.93, 3.92, 33.12], [-5.86, 5.33, 32.02], [-6.77, 1.31, 30.92], [-4.23, 2.21, 30.85], [-5.85, 2.62, 29.73], [-4.9, 1.26, 28.54], [-4.93, 3.94, 28.59], [-5.89, 5.29, 27.47], [-7.06, 0.97, 26.34]], "relaxed_positions_A": [[-1.92, 2.71, 7.06], [-3.83, 4.0, 6.88], [-3.83, 1.43, 6.87], [-3.84, 5.43, 8.73], [-1.92, 1.35, 8.83], [-1.92, 4.08, 8.84], [-1.92, 2.71, 10.75], [-3.84, 4.07, 10.72], [-3.84, 1.35, 10.72], [-3.84, 0.0, 12.65], [-1.92, 1.36, 12.65], [-1.92, 4.07, 12.65], [-1.92, 2.71, 14.57], [-3.84, 4.07, 14.57], [-3.84, 1.36, 14.57], [-3.84, 0.0, 16.48], [-1.92, 1.36, 16.48], [-1.92, 4.07, 16.48], [-1.92, 2.71, 18.4], [-3.84, 4.07, 18.4], [-3.84, 1.36, 18.4], [-3.83, 0.01, 20.3], [-1.91, 1.36, 20.31], [-1.92, 4.07, 20.33], [-1.92, 2.73, 22.3], [-3.86, 4.06, 22.21], [-3.79, 1.37, 22.2], [-3.84, 5.42, 24.01], [-1.92, 1.32, 24.24], [-1.91, 4.18, 24.08], [-5.75, 2.71, 7.06], [-7.67, 4.0, 6.88], [-7.67, 1.43, 6.87], [-7.67, 5.43, 8.73], [-5.75, 1.35, 8.83], [-5.75, 4.08, 8.84], [-5.76, 2.71, 10.75], [-7.67, 4.07, 10.72], [-7.67, 1.35, 10.72], [0.0, 0.0, 12.65], [-5.76, 1.36, 12.65], [-5.76, 4.07, 12.65], [-5.76, 2.71, 14.57], [0.0, 4.07, 14.57], [-7.67, 1.36, 14.57], [-7.67, 0.0, 16.48], [-5.76, 1.36, 16.48], [-5.76, 4.07, 16.48], [-5.76, 2.71, 18.4], [-7.67, 4.07, 18.4], [0.0, 1.36, 18.4], [-0.0, 0.0, 20.29], [-5.76, 1.36, 20.33], [-5.75, 4.08, 20.31], [-5.75, 2.73, 22.28], [-7.66, 4.08, 22.19], [-0.02, 1.39, 22.21], [-7.66, 0.04, 23.99], [-5.69, 1.29, 24.05], [-5.83, 4.11, 24.19], [-6.93, 3.8, 49.15], [-0.77, 4.38, 48.04], [-7.49, 3.02, 46.92], [-7.46, 0.34, 46.99], [-0.74, 1.7, 45.8], [-1.67, 3.1, 44.69], [-6.78, 4.01, 44.62], [-0.74, 4.41, 43.52], [-7.49, 3.01, 42.41], [-7.49, 0.3, 42.33], [-0.74, 1.7, 41.22], [-1.67, 3.1, 40.12], [-6.78, 4.0, 40.03], [-0.74, 4.41, 38.93], [-7.49, 3.01, 37.82], [-7.49, 0.3, 37.74], [-0.74, 1.7, 36.63], [-1.67, 3.1, 35.53], [-6.78, 4.0, 35.44], [-0.74, 4.41, 34.34], [-7.49, 3.01, 33.23], [-7.49, 0.3, 33.15], [-0.74, 1.7, 32.05], [-1.66, 3.11, 30.97], [-6.78, 4.01, 30.86], [-0.73, 4.42, 29.76], [-7.47, 3.03, 28.61], [-7.48, 0.3, 28.61], [-0.8, 1.65, 27.5], [-1.81, 2.9, 26.41], [-1.82, 0.19, 49.15], [-3.33, 0.76, 48.04], [-2.37, 4.83, 46.92], [-2.34, 2.15, 46.99], [-3.3, 3.51, 45.8], [-4.23, 4.91, 44.69], [-1.66, 0.39, 44.62], [-3.3, 0.79, 43.52], [-2.37, 4.82, 42.41], [-2.37, 2.11, 42.33], [-3.3, 3.51, 41.22], [-4.22, 4.9, 40.12], [-1.67, 0.38, 40.03], [-3.3, 0.79, 38.93], [-2.37, 4.82, 37.82], [-2.37, 2.11, 37.74], [-3.3, 3.51, 36.63], [-4.22, 4.9, 35.53], [-1.67, 0.38, 35.44], [-3.3, 0.79, 34.34], [-2.37, 4.82, 33.23], [-2.37, 2.11, 33.15], [-3.3, 3.51, 32.05], [-4.22, 4.92, 30.96], [-1.66, 0.4, 30.86], [-3.3, 0.81, 29.77], [-2.35, 4.86, 28.63], [-2.36, 2.15, 28.64], [-3.31, 3.49, 27.5], [-4.33, 4.74, 26.38], [-4.37, 2.0, 49.15], [-5.89, 2.57, 48.04], [-4.93, 1.22, 46.92], [-4.9, 3.95, 46.99], [-5.86, 5.32, 45.8], [-6.79, 1.29, 44.69], [-4.22, 2.2, 44.62], [-5.86, 2.6, 43.52], [-4.93, 1.2, 42.41], [-4.93, 3.92, 42.33], [-5.86, 5.31, 41.22], [-6.78, 1.29, 40.12], [-4.22, 2.19, 40.03], [-5.86, 2.6, 38.93], [-4.93, 1.2, 37.82], [-4.93, 3.92, 37.74], [-5.86, 5.31, 36.63], [-6.78, 1.29, 35.53], [-4.22, 2.19, 35.44], [-5.86, 2.6, 34.34], [-4.93, 1.2, 33.23], [-4.93, 3.92, 33.15], [-5.86, 5.32, 32.05], [-6.78, 1.3, 30.96], [-4.23, 2.21, 30.86], [-5.85, 2.62, 29.75], [-4.91, 1.23, 28.61], [-4.92, 3.94, 28.6], [-5.9, 5.28, 27.47], [-7.06, 0.96, 26.33]], "largest_force_eV_per_A": 0.052}, "notes_on_the_results": {"warnings": ["Alone, the slab of PtO₂ has states deep in its gap, as a face that isn't fully reconstructed does. Its bare levels, the dipole and the work may therefore be far from a real surface's, and so may the line-up where the crystals hardly bond.", "The joined cell has next to no gap in r²SCAN, so the offsets depend on how the states there are filled."]}, "run_times": ["structure search with the learned potential PET-MAD and D3 (150 atoms): 450 s on 16 vCPUs (AMD EPYC).", "r²SCAN+rVV10 potentials and edges of a bulk crystal in our DFT code, 2 runs (3 to 6 atoms): 5 to 9 s each on 16 vCPUs (AMD EPYC, Intel Xeon).", "HSE06 band edges of a bulk crystal in our DFT code, 2 runs (3 to 6 atoms): 5 to 6 s each on 16 vCPUs (AMD EPYC, Intel Xeon).", "r²SCAN+rVV10 relaxation of a slab in our DFT code (150 atoms): 2,034 s on 16 vCPUs (Intel Xeon).", "r²SCAN+rVV10 single point of a slab in our DFT code, 3 runs (60 to 150 atoms): 45 to 859 s each on 16 vCPUs (Intel Xeon).", "r²SCAN+rVV10 relaxation of a slab in our DFT code, 2 runs (60 to 90 atoms): 59 to 165 s each on 16 vCPUs (Intel Xeon)."]}